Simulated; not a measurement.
{"formula": "KBa3US6", "space_group": "R-3c", "property": "magnetic ordering temperature, exchange couplings and magnons", "method": {"name": "r²SCAN+rVV10 fit to collinear orders' energies, with a classical Monte Carlo", "program": "The DFT code and UppASD 6.0.2", "known_error": "Our tests had too few crystals with such spins to give its error."}, "notes": ["These values belong to the calculated collinear order, which may well not be the real one, and another order would have others.", "The couplings are from the energies of collinear orders, with the relaxed crystal held. 10 runs were made, in cells of up to 44 atoms. The k-meshes have 8 to 27 points.", "The Curie–Weiss temperature is much rougher than an ordering temperature, and can have the wrong sign where couplings compete.", "With the same couplings, quantum spins S would have mean-field and Curie–Weiss temperatures (S + 1)/S times as large as these classical ones.", "The remaining notes are on the crystal's structure and ground state.", "A partly filled 5f shell has several states in r²SCAN, and a calculation can end in one that is up to 0.1 eV per atom above the lowest, with another gap and another ranking of the magnetic orders.", "The ground state's moments on uranium are the spins alone, without the orbital moments that spin–orbit coupling brings. The real moments on uranium, and their order, may be quite different, or they may vanish.", "r²SCAN puts the filled 5f levels of uranium too high and the empty ones too low, so the real gap may be much wider than r²SCAN's.", "With spin–orbit coupling a gap in r²SCAN+rVV10 is usually too narrow, so it needn't be nearer the real one than the gap without.", "r²SCAN+rVV10 can choose the wrong magnetic order, or give one to a crystal that really has none."], "caution": "Some of these results are doubtful; see the notes after them.", "values": {"neel_temperature_K": null}, "structure": {"cell": {"a": 12.101, "c": 15.059}, "sites": [["K", "6a", 0, 0, 0.25], ["Ba", "18e", 0.368, 0, 0.25], ["U", "6b", 0, 0, 0], ["S", "36f", 0.0269, 0.1901, 0.4003]], "relaxed_in": "r²SCAN+rVV10", "starting_structure": "a guess, made by putting other elements into another crystal's structure, and relaxing or resizing it with learned potentials"}, "ground_state": {"method": "r²SCAN+rVV10", "program": "dft", "energy_above_hull_meV_per_atom": 0, "magnetic_order": "antiferromagnetic"}, "notes_on_the_results": {"notes": ["Because of the f moments of U, none of the figures below is given as a value.", "They are fitted to E = −Σ J e·e over pairs of unit vectors, so a positive J favours parallel spins. There are 3 couplings, out to 8.6 Å, which take in those of longer bonds. The fit misses the energies by 0.00 meV per spin, where those energies span 1.6 meV per spin. The spins are U 1.0 μB, by the orders' net moments. Spin–orbit coupling is left out, and the functional describes the f moments of U badly, so what follows may be far from the truth. One of the orders lies 0.22 meV per spin below the calculated order.", "The chief couplings in meV, each with the first atom's number of such neighbours and how their spins lie: U–U −0.22 (6 at 7.42 Å, opposed), −0.04 (2 at 7.53 Å, opposed), −0.15 (6 at 8.60 Å, parallel).", "All of one atom's couplings add up to: U +0.48 meV. In such a sum each counts as positive where it favours this order. In the model, parallel spins lie 1.4 meV per spin above this order, with the structure held.", "Cooled in UppASD, the model ends in a spiral or canted state, 0.30 meV per spin below this order. That gain is 56.0% of the cooled state's energy. In that state the U–U pairs at 7.42 Å that are opposed in this order have a mean cosine of −0.31, and the U–U pairs at 8.60 Å that are parallel in this order have a mean cosine of −0.81.", "In a classical Monte Carlo (UppASD) the cooled state orders at 2.6 K, against 4.2 K in mean field. That state isn't the collinear order that was calculated. The order's stiffness depends on distant couplings, which stand in for all longer ones, so the Monte Carlo's figure is rough. The Curie–Weiss temperature is −8.9 K for these classical spins.", "The remaining notes are on the crystal's structure and ground state.", "The spins lie 7.4 Å or more apart and hardly couple, so they would be paramagnetic at all but the lowest temperatures."]}, "run_times": {"this_property": ["r²SCAN+rVV10 single point, 10 runs (spin-polarised): from 9 s (22 atoms, 3×3×3 k-mesh) to 58 s (44 atoms, 2×2×2 k-mesh) on 16 vCPUs, summing to 4.3 min.", "UppASD, classical Heisenberg Monte Carlo temperature scan with the model's ground state (2 spins and 14 couplings per cell, supercells of some thousands of spins): 44 s on 16 vCPUs (AMD EPYC).", "Together these used 81 vCPU-minutes."]}}